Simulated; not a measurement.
{"series": "Reactions with CH3SH in the gas: protolysis, by its H–CH3S, at a precursor's CH3O", "what_changes": "the precursor, which may be a fragment of one or the product of its earlier exchanges, and may never have been made", "about": "These values are gathered from the members' own records, and the series may have further members that aren't given here. A pair of members is compared in the methods that have both. The methods disagree on it if two put it in opposite orders, each by more than any stated margin, and it's otherwise too close to tell if one is within that margin. Signs are counted likewise. A percentage is null where the mean size is within the margin. Agreement between methods doesn't show that they're right.", "quantities": [{"quantity": "the reaction's enthalpy at 298 K, in kJ/mol", "methods_and_checks": ["Single points in def2-TZVPD in PySCF, on ωB97X-D3(BJ) structures (or in a few cases ωB97X-V's) that the learned potential OrbMol-v2 proposed, with harmonic thermal terms. Each is one reaction of free molecules in the gas, which was listed by rule, and the pair may react faster in another way. Against measurements on small molecules, ωB97M-V missed three of our five marks. Its reaction enthalpies are off by 7 kJ/mol on average (8%) in 27 cases with no transition metal, which passed, and by 20 (24%) in 14 with one, which missed. Its 16 rates of abstraction are off threefold on average, which passed. Its 12 other rates are off twentyfold, and their changes between like cases by 106%, which missed. The worst are its only two of transition metals: Ti(NMe2)4 with NH3 is ten million times too slow, for no known reason, and Fe(CO)4 with H2, which changes spin, 20,000 times too fast. Its 20 activation energies are off by 7 kJ/mol (42%), which missed. In that order CCSD(T), which lacks that Ti case, is off by 6%, 16%, elevenfold, eightfold and 21%. Four more cases have no calculated rate. Nearly all the rates are of silanes and germanes, and none is of Mo, W, Ru, Rh or Ir, nor of an exchange between centres, a silylation, an addition to an oxo or a transfer of O."], "members": [{"member": "Hf(CH3O)4 + CH3SH → Hf(CH3O)3(CH3S) + CH3OH", "ωB97M-V": 48.1, "PW6B95-D3(BJ)": 45.2, "PBE0-D3(BJ)": 40.6, "r²SCAN-D4": 45.0}, {"member": "Si(OCH3)4 + CH3SH → Si(OCH3)3(SCH3) + CH3OH", "ωB97M-V": 58.3, "PW6B95-D3(BJ)": 55.2, "PBE0-D3(BJ)": 48.0, "r²SCAN-D4": 56.1}], "agreement": {"margin": 4.0, "all methods": {"on_each_member's_sign": {"agree": 2, "disagree": 0}, "on_each_pair's_order": {"agree": 1, "disagree": 0}}, "PW6B95-D3(BJ) against ωB97M-V": {"on_each_member's_sign": {"agree": 2, "disagree": 0}, "on_each_pair's_order": {"agree": 1, "disagree": 0}, "mean_difference": -3.0, "mean_absolute_difference_as_percent_of_the_mean_size": 5.6, "mean_absolute_difference_in_changes_between_members_as_percent_of_their_mean_size": 2.0}, "PBE0-D3(BJ) against ωB97M-V": {"on_each_member's_sign": {"agree": 2, "disagree": 0}, "on_each_pair's_order": {"agree": 1, "disagree": 0}, "mean_difference": -8.9, "mean_absolute_difference_as_percent_of_the_mean_size": 16.7, "mean_absolute_difference_in_changes_between_members_as_percent_of_their_mean_size": 27.5}, "r²SCAN-D4 against ωB97M-V": {"on_each_member's_sign": {"agree": 2, "disagree": 0}, "on_each_pair's_order": {"agree": 1, "disagree": 0}, "mean_difference": -2.65, "mean_absolute_difference_as_percent_of_the_mean_size": 5.0, "mean_absolute_difference_in_changes_between_members_as_percent_of_their_mean_size": 8.8}}}, {"quantity": "the enthalpy of the fastest path's highest saddle over the free reactants at 298 K, in kJ/mol", "methods_and_checks": ["Single points in def2-TZVPD in PySCF, on ωB97X-D3(BJ) structures (or in a few cases ωB97X-V's) that the learned potential OrbMol-v2 proposed, with harmonic thermal terms. Each is one reaction of free molecules in the gas, which was listed by rule, and the pair may react faster in another way. Against measurements on small molecules, ωB97M-V missed three of our five marks. Its reaction enthalpies are off by 7 kJ/mol on average (8%) in 27 cases with no transition metal, which passed, and by 20 (24%) in 14 with one, which missed. Its 16 rates of abstraction are off threefold on average, which passed. Its 12 other rates are off twentyfold, and their changes between like cases by 106%, which missed. The worst are its only two of transition metals: Ti(NMe2)4 with NH3 is ten million times too slow, for no known reason, and Fe(CO)4 with H2, which changes spin, 20,000 times too fast. Its 20 activation energies are off by 7 kJ/mol (42%), which missed. In that order CCSD(T), which lacks that Ti case, is off by 6%, 16%, elevenfold, eightfold and 21%. Four more cases have no calculated rate. Nearly all the rates are of silanes and germanes, and none is of Mo, W, Ru, Rh or Ir, nor of an exchange between centres, a silylation, an addition to an oxo or a transfer of O."], "members": [{"member": "Hf(CH3O)4 + CH3SH → Hf(CH3O)3(CH3S) + CH3OH", "ωB97M-V": 16.0, "PW6B95-D3(BJ)": 17.5, "PBE0-D3(BJ)": 4.5, "r²SCAN-D4": 0.5}, {"member": "Si(OCH3)4 + CH3SH → Si(OCH3)3(SCH3) + CH3OH", "ωB97M-V": 127.9, "PW6B95-D3(BJ)": 122.6, "PBE0-D3(BJ)": 114.1, "r²SCAN-D4": 114.4}], "agreement": {"margin": 4.0, "all methods": {"on_each_member's_sign": {"agree": 1, "disagree": 0, "too_close_to_tell": 1}, "on_each_pair's_order": {"agree": 1, "disagree": 0}}, "PW6B95-D3(BJ) against ωB97M-V": {"on_each_member's_sign": {"agree": 2, "disagree": 0}, "on_each_pair's_order": {"agree": 1, "disagree": 0}, "mean_difference": -1.9, "mean_absolute_difference_as_percent_of_the_mean_size": 4.7, "mean_absolute_difference_in_changes_between_members_as_percent_of_their_mean_size": 6.1}, "PBE0-D3(BJ) against ωB97M-V": {"on_each_member's_sign": {"agree": 2, "disagree": 0}, "on_each_pair's_order": {"agree": 1, "disagree": 0}, "mean_difference": -12.7, "mean_absolute_difference_as_percent_of_the_mean_size": 17.6, "mean_absolute_difference_in_changes_between_members_as_percent_of_their_mean_size": 2.1}, "r²SCAN-D4 against ωB97M-V": {"on_each_member's_sign": {"agree": 1, "disagree": 0, "too_close_to_tell": 1}, "on_each_pair's_order": {"agree": 1, "disagree": 0}, "mean_difference": -14.5, "mean_absolute_difference_as_percent_of_the_mean_size": 20.2, "mean_absolute_difference_in_changes_between_members_as_percent_of_their_mean_size": 1.8}}}]}